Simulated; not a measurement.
{"series": "Mo clusters on α-cristobalite SiO₂(101) with 4.9 Si–H per nm²", "what_changes": "the number of atoms", "about": "These values are gathered from the members' own records, and the series may have further members that aren't given here. A pair of members is compared in the methods that have both. The methods disagree on it if two put it in opposite orders, each by more than any stated margin, and it's otherwise too close to tell if one is within that margin. Signs are counted likewise. A percentage is null where the mean size is within the margin. Agreement between methods doesn't show that they're right.", "quantities": [{"quantity": "heaped less flat, for the whole cluster (positive if flat is lower), in eV", "methods_and_checks": ["Slab DFT in our DFT code, on the lowest flat and heaped clusters that a search with learned potentials and DFT found. Each semilocal method relaxed those, and any hybrid's or VASP's values are single points. A positive binding is a gain. One that breaks or much stretches a bond of the slab counts as reacted, and is used only where no other was found, or where most clusters react. A cluster is heaped if an atom sits on top of others, or stands over 1.2 Å above one and clearly further from the slab, so an upright one counts. Any other is called flat, and can be tilted, puckered or even three-dimensional. Either may be a saddle. This method missed our own marks against measurements. In r²SCAN+rVV10, dimers' binding on metals had a median error of 47% (0.09 eV; always guessing the measured median gives 34%), too strong in 6 of 14, with the right sign in 10 of 11 changes over 0.1 eV. Lone atoms' binding, nearly all on metals, had a median error of 26% (0.53 eV; always guessing the measured median gives 15%), too strong in 21 of 26, with the right sign in 48 of 62 changes over 0.1 eV. Whether the flat cluster of six is the lower gave the observed wetting in 50 of 59 pairs, and wrongly said 'wets' in 9 and 'does not wet' in 0, while guessing that metals alone are wetted gets 50. No nitride, silica or passivated face was among these. The search can miss a form's lowest cluster, and the slab, its mesh or a sheet's cell can be too small. A search of twice the effort from another seed, on 25 random pairs whose surface mostly stays intact, ended over 0.1 eV lower for 8 of 129 structures and as much higher for 1 (by at most 1.2 eV, or 11% of that one's binding against free atoms). It found 6 forms that the first hadn't, and missed 3. With a denser mesh (and a metal one layer thicker) or a wider sheet, the binding per atom of 12 clusters of four against free atoms moved by at most 0.09 eV (2%). Heaped less flat moved by at most 0.11 eV (10% of its mean size), but for one case whose new search missed the lowest heap, by 2.0 eV."], "members": [{"member": "2 atoms", "note": "A reacted structure lies 1.8 eV lower in r²SCAN+rVV10. Its own record lists doubts.", "r²SCAN+rVV10": 0.07, "PBEsol": -0.09, "rev-vdW-DF2": 0.08, "HSE06+D3(BJ)": 0.09}, {"member": "4 atoms", "note": "Its flat form's atoms differ in height by 1.0 Å, so that form isn't a level layer. A reacted structure lies 2.2 eV lower in r²SCAN+rVV10. Its own record lists doubts.", "r²SCAN+rVV10": -1.1, "rev-vdW-DF2": -1.31, "HSE06+D3(BJ)": -1.02}], "agreement": {"margin": 0.05, "all methods": {"on_each_member's_sign": {"agree": 1, "disagree": 1}, "on_each_pair's_order": {"agree": 1, "disagree": 0}}, "rev-vdW-DF2 against r²SCAN+rVV10": {"on_each_member's_sign": {"agree": 2, "disagree": 0}, "on_each_pair's_order": {"agree": 1, "disagree": 0}, "mean_difference": -0.1, "mean_absolute_difference_as_percent_of_the_mean_size": 18.8, "mean_absolute_difference_in_changes_between_members_as_percent_of_their_mean_size": 18.8}, "HSE06+D3(BJ) against r²SCAN+rVV10": {"on_each_member's_sign": {"agree": 2, "disagree": 0}, "on_each_pair's_order": {"agree": 1, "disagree": 0}, "mean_difference": 0.05, "mean_absolute_difference_as_percent_of_the_mean_size": 8.5, "mean_absolute_difference_in_changes_between_members_as_percent_of_their_mean_size": 5.1}}}, {"quantity": "binding of the last atom, against a lone adatom, in eV", "methods_and_checks": ["Slab DFT in our DFT code, on the lowest flat and heaped clusters that a search with learned potentials and DFT found. Each semilocal method relaxed those, and any hybrid's or VASP's values are single points. A positive binding is a gain. One that breaks or much stretches a bond of the slab counts as reacted, and is used only where no other was found, or where most clusters react. A cluster is heaped if an atom sits on top of others, or stands over 1.2 Å above one and clearly further from the slab, so an upright one counts. Any other is called flat, and can be tilted, puckered or even three-dimensional. Either may be a saddle. This method missed our own marks against measurements. In r²SCAN+rVV10, dimers' binding on metals had a median error of 47% (0.09 eV; always guessing the measured median gives 34%), too strong in 6 of 14, with the right sign in 10 of 11 changes over 0.1 eV. Lone atoms' binding, nearly all on metals, had a median error of 26% (0.53 eV; always guessing the measured median gives 15%), too strong in 21 of 26, with the right sign in 48 of 62 changes over 0.1 eV. Whether the flat cluster of six is the lower gave the observed wetting in 50 of 59 pairs, and wrongly said 'wets' in 9 and 'does not wet' in 0, while guessing that metals alone are wetted gets 50. No nitride, silica or passivated face was among these. The search can miss a form's lowest cluster, and the slab, its mesh or a sheet's cell can be too small. A search of twice the effort from another seed, on 25 random pairs whose surface mostly stays intact, ended over 0.1 eV lower for 8 of 129 structures and as much higher for 1 (by at most 1.2 eV, or 11% of that one's binding against free atoms). It found 6 forms that the first hadn't, and missed 3. With a denser mesh (and a metal one layer thicker) or a wider sheet, the binding per atom of 12 clusters of four against free atoms moved by at most 0.09 eV (2%). Heaped less flat moved by at most 0.11 eV (10% of its mean size), but for one case whose new search missed the lowest heap, by 2.0 eV."], "members": [{"member": "2 atoms", "note": "A reacted structure lies 1.8 eV lower in r²SCAN+rVV10. Its own record lists doubts.", "r²SCAN+rVV10": 2.54, "PBEsol": 4.73, "rev-vdW-DF2": 4.36, "HSE06+D3(BJ)": 2.27}, {"member": "3 atoms", "note": "A reacted structure lies 3.5 eV lower in r²SCAN+rVV10. Its own record lists doubts.", "r²SCAN+rVV10": 1.77}, {"member": "4 atoms", "note": "Its flat form's atoms differ in height by 1.0 Å, so that form isn't a level layer. A reacted structure lies 2.2 eV lower in r²SCAN+rVV10. Its own record lists doubts.", "r²SCAN+rVV10": 4.16}, {"member": "5 atoms", "note": "A reacted structure lies 1.9 eV lower in r²SCAN+rVV10. Its own record lists doubts.", "r²SCAN+rVV10": 3.66, "PBEsol": 5.33, "rev-vdW-DF2": 4.84}, {"member": "6 atoms", "note": "A reacted structure lies 3.4 eV lower in r²SCAN+rVV10. Its own record lists doubts.", "r²SCAN+rVV10": 3.17, "PBEsol": 4.34, "rev-vdW-DF2": 4.12}], "agreement": {"margin": 0.05, "all methods": {"on_each_member's_sign": {"agree": 3, "disagree": 0}, "on_each_pair's_order": {"agree": 2, "disagree": 1}}, "PBEsol against r²SCAN+rVV10": {"on_each_member's_sign": {"agree": 3, "disagree": 0}, "on_each_pair's_order": {"agree": 2, "disagree": 1}, "mean_difference": 1.68, "mean_absolute_difference_as_percent_of_the_mean_size": 53.7, "mean_absolute_difference_in_changes_between_members_as_percent_of_their_mean_size": 91.1}, "rev-vdW-DF2 against r²SCAN+rVV10": {"on_each_member's_sign": {"agree": 3, "disagree": 0}, "on_each_pair's_order": {"agree": 2, "disagree": 1}, "mean_difference": 1.32, "mean_absolute_difference_as_percent_of_the_mean_size": 42.2, "mean_absolute_difference_in_changes_between_members_as_percent_of_their_mean_size": 77.7}}}, {"quantity": "energy per atom over the bulk metal, in eV", "methods_and_checks": ["Slab DFT in our DFT code, on the lowest flat and heaped clusters that a search with learned potentials and DFT found. Each semilocal method relaxed those, and any hybrid's or VASP's values are single points. A positive binding is a gain. One that breaks or much stretches a bond of the slab counts as reacted, and is used only where no other was found, or where most clusters react. A cluster is heaped if an atom sits on top of others, or stands over 1.2 Å above one and clearly further from the slab, so an upright one counts. Any other is called flat, and can be tilted, puckered or even three-dimensional. Either may be a saddle. This method missed our own marks against measurements. In r²SCAN+rVV10, dimers' binding on metals had a median error of 47% (0.09 eV; always guessing the measured median gives 34%), too strong in 6 of 14, with the right sign in 10 of 11 changes over 0.1 eV. Lone atoms' binding, nearly all on metals, had a median error of 26% (0.53 eV; always guessing the measured median gives 15%), too strong in 21 of 26, with the right sign in 48 of 62 changes over 0.1 eV. Whether the flat cluster of six is the lower gave the observed wetting in 50 of 59 pairs, and wrongly said 'wets' in 9 and 'does not wet' in 0, while guessing that metals alone are wetted gets 50. No nitride, silica or passivated face was among these. The search can miss a form's lowest cluster, and the slab, its mesh or a sheet's cell can be too small. A search of twice the effort from another seed, on 25 random pairs whose surface mostly stays intact, ended over 0.1 eV lower for 8 of 129 structures and as much higher for 1 (by at most 1.2 eV, or 11% of that one's binding against free atoms). It found 6 forms that the first hadn't, and missed 3. With a denser mesh (and a metal one layer thicker) or a wider sheet, the binding per atom of 12 clusters of four against free atoms moved by at most 0.09 eV (2%). Heaped less flat moved by at most 0.11 eV (10% of its mean size), but for one case whose new search missed the lowest heap, by 2.0 eV."], "members": [{"member": "2 atoms", "note": "A reacted structure lies 1.8 eV lower in r²SCAN+rVV10. Its own record lists doubts.", "r²SCAN+rVV10": 4.48, "PBEsol": 4.63, "rev-vdW-DF2": 4.36}, {"member": "3 atoms", "note": "A reacted structure lies 3.5 eV lower in r²SCAN+rVV10. Its own record lists doubts.", "r²SCAN+rVV10": 4.31}, {"member": "4 atoms", "note": "Its flat form's atoms differ in height by 1.0 Å, so that form isn't a level layer. A reacted structure lies 2.2 eV lower in r²SCAN+rVV10. Its own record lists doubts.", "r²SCAN+rVV10": 3.63, "PBEsol": 3.61, "rev-vdW-DF2": 3.51}, {"member": "5 atoms", "note": "A reacted structure lies 1.9 eV lower in r²SCAN+rVV10. Its own record lists doubts.", "r²SCAN+rVV10": 3.32, "PBEsol": 3.22, "rev-vdW-DF2": 3.15}, {"member": "6 atoms", "note": "A reacted structure lies 3.4 eV lower in r²SCAN+rVV10. Its own record lists doubts.", "r²SCAN+rVV10": 3.2, "PBEsol": 3.13, "rev-vdW-DF2": 3.03}], "agreement": {"margin": 0.04, "all methods": {"on_each_member's_sign": {"agree": 4, "disagree": 0}, "on_each_pair's_order": {"agree": 6, "disagree": 0}}, "PBEsol against r²SCAN+rVV10": {"on_each_member's_sign": {"agree": 4, "disagree": 0}, "on_each_pair's_order": {"agree": 6, "disagree": 0}, "mean_difference": -0.01, "mean_absolute_difference_as_percent_of_the_mean_size": 2.3, "mean_absolute_difference_in_changes_between_members_as_percent_of_their_mean_size": 19.3}, "rev-vdW-DF2 against r²SCAN+rVV10": {"on_each_member's_sign": {"agree": 4, "disagree": 0}, "on_each_pair's_order": {"agree": 6, "disagree": 0}, "mean_difference": -0.145, "mean_absolute_difference_as_percent_of_the_mean_size": 4.0, "mean_absolute_difference_in_changes_between_members_as_percent_of_their_mean_size": 4.8}}}]}